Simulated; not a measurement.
{"property": "how strain changes a point defect's energies", "host": "β-Si3N4", "formula": "Si3N4", "defect": "Os on a site of Si", "symbol": "Os_Si", "method": "Plane-wave PAW DFT, in a supercell of 168 sites with one k-point away from Γ, Gaussian smearing of 0.01 eV and no symmetry, at 0 K and without vibrations, dispersion or spin–orbit coupling. Each charge starts from its own lowest site, structure and spin, which a search of many sites, rebonded shapes and random moves had found in r²SCAN and HSE06, without strain. HSE06 relaxed the atoms to 0.005 eV/Å without strain, and to 0.01 at each strain of the series. DD-r²SCAN and r²SCAN each moved the atoms again, without strain. Each method has its own lattice and elastic constants, and its cutoff's middle is 510 eV in HSE06, 570 eV in DD-r²SCAN and 570 eV in r²SCAN. DD-r²SCAN is a dielectric-dependent global hybrid on r²SCAN, whose 24.8% of exact exchange is the inverse of r²SCAN's optical permittivity. Each relaxed cell was searched for lower electronic states, with an open shell's net spin held. A strained one starts from the unstrained structure and magnetic order, so another form may come lower under strain. Dipoles come from the stress less the perfect supercell's, averaged over the defect's own symmetry. Charged formation energies have Kumagai and Oba's correction, with r²SCAN's static permittivity and its slope in the strain. Their dipoles take the band edge's own slope, in place of the program's estimated offset.", "known_error": "Against measurements, and as a share of their mean size, HSE06 missed the volumes of 12 dopants in Si, Ge, GaAs and diamond by 20% on average, the pressure shifts of 16 levels in Si, Ge, GaAs and InP by 19%, and the traceless dipoles of 6 defects in Si and diamond by 26%, with every clear sign right. Most of those levels' shifts are largely the band's own. No other host was checked, and so no oxide or nitride.", "definitions": "Strain and stress are positive in tension. The conventional cell's a lies along x and its b in the plane of x and y, and tensors are listed as xx, yy, zz, yz, xz and xy. The elastic dipole is minus the formation energy's slope in the strain, with the atoms' chemical potentials fixed. The relaxation volume is that energy's slope in the pressure, where 1 Å³ is 6.24 meV/GPa. It's the crystal's change of volume at a fixed number of sites. An atom's listed neighbours are only its nearest, and may leave out bonds that are over about a tenth longer. A charged defect's values depend on where its electrons go, and have the Fermi level tied to the valence band's top unless they name the conduction band. Where a strain splits either edge, dipoles and slopes take its mean, while the series takes the highest valence state and the lowest conduction one. Under biaxial strain the crystal is a film on the named plane with a free face, and under uniaxial stress a bar along the named direction with free sides, both by linear elasticity. Slopes are for the printed orientation under each equivalent plane or direction. The series takes at each sign the one that lowers the energy most, as if the defect could turn. Each charge is oriented and turned by itself, so the difference of two charges' printed slopes needn't be a level's. The values hold only for the printed form and its copies under the host's symmetry. Any form on an unlike site or along an unlike bond wasn't strained, though it can lie close in energy and have slopes of the other sign.", "notes": ["By the search it can also take the charge -6, -5, -3 and +2, at which it wasn't strained.", "All the methods share a supercell and k-point that needn't have the host's symmetry. Where an unpaired electron has nearly equal orbitals to choose from, that can pick one or turn the dipole."], "host_crystal": {"space_group": "P6_3/m", "a_b_c_Å": {"HSE06": [7.598, 7.598, 2.903], "DD-r²SCAN": [7.566, 7.566, 2.892], "r²SCAN": [7.605, 7.605, 2.906]}, "volume_per_atom_Å3": {"HSE06": 10.36, "DD-r²SCAN": 10.24, "r²SCAN": 10.4}, "bulk_modulus_GPa": {"HSE06": 257, "DD-r²SCAN": 269, "r²SCAN": 254}, "elastic_constants_in_HSE06_GPa": {"C11": 439, "C12": 199, "C13": 116, "C33": 571, "C44": 109, "C66": 120}, "band_gap_eV": {"HSE06": 5.78, "DD-r²SCAN": 7.01, "r²SCAN": 4.99}, "gap_under_pressure_meV_per_GPa": {"HSE06": 13.8, "DD-r²SCAN": 14.1, "r²SCAN": 14.4}, "dipole_to_add_per_unit_charge_for_the_conduction_band_in_HSE06_eV": [-4.3, -4.3, 21.1, 0.0, 0.0, 0.0]}, "states": [{"charge": 1, "net_spin_μB": 1, "structure_in_HSE06": {"point_group_within_0.04_Å": "m", "in_words": "One Os has 4 N at 1.84 to 1.96 Å, and lies 0.25 Å from a site of Si, which in the perfect crystal has 4 neighbours at a mean 1.73 Å. The largest moments, in μB, are 0.56 on Os, 0.14 on N and 0.14 on N.", "nearest_atoms_Å": ["Os 0.00 0.00 0.00", "N 1.33 -1.27 0.00", "N -0.27 0.89 -1.63", "N -0.27 0.89 1.63", "N -1.61 -1.13 0.00"]}, "Bader_charges_and_volumes_in_HSE06": "Os +1.79 e and 13.2 Å³; the perfect host's N -2.39 e and 15.7 Å³; the perfect host's Si +3.19 e and 3.2 Å³", "elastic_dipole_eV": {"HSE06": [9.6, 8.2, 14.3, 0.0, 0.0, -4.2], "DD-r²SCAN": [10.3, 8.7, 15.1, 0.0, 0.0, -4.2], "r²SCAN": [10.4, 8.8, 14.8, 0.0, 0.0, -4.1]}, "relaxation_volume_Å3": {"HSE06": 6.6, "DD-r²SCAN": 6.7, "r²SCAN": 7.1}, "relaxation_volume_with_the_Fermi_level_at_the_conduction_band_Å3": {"HSE06": 8.8, "DD-r²SCAN": 8.9, "r²SCAN": 9.4}, "slopes_of_the_formation_energy": {"meV_per_%_of_biaxial_strain": {"(0 0 1)": {"HSE06": -120, "DD-r²SCAN": -129, "r²SCAN": -134}}, "meV_per_%_of_strain_under_uniaxial_stress": {"[1 0 0]": {"HSE06": -45, "DD-r²SCAN": -49, "r²SCAN": -50}, "[1 1 0]": {"HSE06": 22, "DD-r²SCAN": 21, "r²SCAN": 18}, "[0 1 0]": {"HSE06": -81, "DD-r²SCAN": -84, "r²SCAN": -84}}}}, {"charge": 0, "net_spin_μB": 0, "structure_in_HSE06": {"point_group_within_0.1_Å": "m", "in_words": "One Os has 4 N at 1.84 to 2.03 Å, and lies 0.34 Å from a site of Si, which in the perfect crystal has 4 neighbours at a mean 1.73 Å.", "nearest_atoms_Å": ["Os 0.00 0.00 0.00", "N 1.28 -1.33 0.00", "N -0.44 0.91 -1.65", "N -0.44 0.91 1.65", "N -1.67 -1.14 0.00"]}, "Bader_charges_and_volumes_in_HSE06": "Os +1.55 e and 13.8 Å³", "elastic_dipole_eV": {"HSE06": [7.2, 10.0, 15.2, 0.0, 0.0, -5.1], "DD-r²SCAN": [8.0, 10.7, 16.2, 0.0, 0.0, -5.3], "r²SCAN": [7.9, 10.7, 15.5, 0.0, 0.0, -4.9]}, "relaxation_volume_Å3": {"HSE06": 6.7, "DD-r²SCAN": 6.8, "r²SCAN": 7.1}, "slopes_of_the_formation_energy": {"meV_per_%_of_biaxial_strain": {"(0 0 1)": {"HSE06": -111, "DD-r²SCAN": -122, "r²SCAN": -125}}, "meV_per_%_of_strain_under_uniaxial_stress": {"[1 0 0]": {"HSE06": -12, "DD-r²SCAN": -16, "r²SCAN": -16}, "[1 1 0]": {"HSE06": 21, "DD-r²SCAN": 20, "r²SCAN": 14}, "[0 1 0]": {"HSE06": -105, "DD-r²SCAN": -110, "r²SCAN": -106}}}}, {"charge": -1, "net_spin_μB": 1, "structure_in_HSE06": {"point_group_within_0.04_Å": "m", "in_words": "One Os has 4 N at 1.89 to 2.10 Å and 1 Si at 2.70 Å, and lies 0.44 Å from a site of Si, which in the perfect crystal has 4 neighbours at a mean 1.73 Å. The host's other largest moves are N by 0.40 Å. The largest moments, in μB, are 0.66 on Os.", "nearest_atoms_Å": ["Os 0.00 0.00 0.00", "N 0.63 1.79 -0.01", "N -0.53 -1.03 1.64", "N -0.53 -1.03 -1.64", "N 1.88 -0.93 0.00", "Si -0.85 2.56 0.00"]}, "Bader_charges_and_volumes_in_HSE06": "Os +1.27 e and 14.9 Å³", "elastic_dipole_eV": {"HSE06": [6.0, 17.0, 13.4, 0.0, 0.0, 8.7], "DD-r²SCAN": [6.8, 18.5, 14.4, 0.0, 0.0, 9.1], "r²SCAN": [6.9, 17.5, 13.6, 0.0, 0.0, 8.7]}, "relaxation_volume_Å3": {"HSE06": 7.6, "DD-r²SCAN": 7.9, "r²SCAN": 8.0}, "relaxation_volume_with_the_Fermi_level_at_the_conduction_band_Å3": {"HSE06": 5.3, "DD-r²SCAN": 5.6, "r²SCAN": 5.7}, "slopes_of_the_formation_energy": {"meV_per_%_of_biaxial_strain": {"(0 0 1)": {"HSE06": -176, "DD-r²SCAN": -195, "r²SCAN": -191}}, "meV_per_%_of_strain_under_uniaxial_stress": {"[1 0 0]": {"HSE06": 28, "DD-r²SCAN": 27, "r²SCAN": 21}, "[1 1 0]": {"HSE06": -198, "DD-r²SCAN": -210, "r²SCAN": -200}, "[0 1 0]": {"HSE06": 18, "DD-r²SCAN": 15, "r²SCAN": 14}}}}], "levels": [{"transition": "(+1/0)", "above_the_valence_band_eV": {"HSE06": 1.52, "DD-r²SCAN": 2.02, "r²SCAN": 1.09}, "growth_of_its_distance_from_the_valence_band_meV_per_GPa": {"HSE06": 0, "DD-r²SCAN": 1, "r²SCAN": 0}, "growth_of_its_distance_from_the_conduction_band_meV_per_GPa": {"HSE06": 13, "DD-r²SCAN": 13, "r²SCAN": 14}}, {"transition": "(0/-1)", "above_the_valence_band_eV": {"HSE06": 3.44, "DD-r²SCAN": 3.96, "r²SCAN": 2.9}, "growth_of_its_distance_from_the_valence_band_meV_per_GPa": {"HSE06": 6, "DD-r²SCAN": 6, "r²SCAN": 6}, "growth_of_its_distance_from_the_conduction_band_meV_per_GPa": {"HSE06": 8, "DD-r²SCAN": 8, "r²SCAN": 9}}], "agreement_of_the_methods": "Each of the defect's volumes and slopes has 3 methods. Of the 20 that aren't close to zero, they agree on every sign, and their range is a median 10% of the largest size. They agree on the order of the charges' volumes.", "series_in_HSE06": {"hydrostatic_pressure": {"volume_change_%": [-1.5, 0.0, 1.5], "pressure_GPa": [3.96, 0.0, -3.74], "band_gap_eV": [5.837, 5.784, 5.731], "charge_+1": {"change_in_formation_energy_meV": [157, 0, -160], "the_same_at_the_conduction_band_meV": [210, 0, -213], "mean_distance_from_Os_to_its_4_nearest_N_Å": [1.884, 1.888, 1.891]}, "charge_0": {"change_in_formation_energy_meV": [159, 0, -160], "mean_distance_from_Os_to_its_4_nearest_N_Å": [1.928, 1.934, 1.939]}, "charge_-1": {"change_in_formation_energy_meV": [180, 0, -182], "mean_distance_from_Os_to_its_4_nearest_N_Å": [1.994, 2.001, 2.008]}, "(+1/0)_above_the_valence_band_eV": [1.518, 1.515, 1.515], "(0/-1)_above_the_valence_band_eV": [3.457, 3.437, 3.415]}, "biaxial_strain_on_(0 0 1)": {"strain_%": [-2.0, -1.0, 0.0, 1.0, 2.0], "stress_GPa": [-12.24, -6.02, 0.0, 5.8, 11.34], "volume_change_per_unit_strain": 1.59, "band_gap_eV": [5.433, 5.61, 5.784, 5.918, 5.763], "rise_of_the_valence_top_beyond_its_mean_slope_meV": [2, 1, 0, 1, 4], "charge_+1": {"change_in_formation_energy_meV": [198, 108, 0, -138, -330], "the_same_at_the_conduction_band_meV": [-153, -66, 0, -4, -351], "mean_distance_from_Os_to_its_4_nearest_N_Å": [1.881, 1.885, 1.888, 1.888, 1.89]}, "charge_0": {"change_in_formation_energy_meV": [195, 104, 0, -119, -262], "mean_distance_from_Os_to_its_4_nearest_N_Å": [1.922, 1.928, 1.934, 1.939, 1.941]}, "charge_-1": {"change_in_formation_energy_meV": [316, 167, 0, -185, -391], "mean_distance_from_Os_to_its_4_nearest_N_Å": [1.984, 1.993, 2.001, 2.009, 2.015]}, "(+1/0)_above_the_valence_band_eV": [1.512, 1.511, 1.515, 1.534, 1.583], "(0/-1)_above_the_valence_band_eV": [3.558, 3.5, 3.437, 3.371, 3.308]}, "uniaxial_stress_along_[1 0 0]_unless_another_is_named": {"strain_%": [-1.0, 0.0, 1.0], "stress_GPa": [-3.38, 0.0, 3.43], "volume_change_per_unit_strain": 0.46, "band_gap_eV": [5.732, 5.784, 5.831], "charge_+1": {"direction": ["[1 1 0]", null, "[0 1 0]"], "change_in_formation_energy_meV": [-29, 0, -81], "the_same_at_the_conduction_band_meV": [-81, 0, -34], "mean_distance_from_Os_to_its_4_nearest_N_Å": [1.889, 1.888, 1.891]}, "charge_0": {"direction": ["[1 1 0]", null, "[0 1 0]"], "change_in_formation_energy_meV": [-25, 0, -105], "mean_distance_from_Os_to_its_4_nearest_N_Å": [1.933, 1.934, 1.938]}, "charge_-1": {"direction": ["[1 0 0]", null, "[1 1 0]"], "change_in_formation_energy_meV": [-33, 0, -198], "mean_distance_from_Os_to_its_4_nearest_N_Å": [1.999, 2.001, 2.005]}, "(+1/0)_above_the_valence_band_eV": [1.519, 1.515, 1.491], "(0/-1)_above_the_valence_band_eV": [3.429, 3.437, 3.345]}}, "run_times": ["HSE06 relaxation and search for lower states of the perfect supercell, in the DFT code (168 atoms): 25 s on one H200.", "HSE06 relaxation and search for lower states, in the DFT code, 3 runs (168 atoms): 43 to 63 s each on one H100.", "HSE06 relaxations and searches for lower states under strain of the perfect supercell, in the DFT code, 4 runs (168 atoms): 36 to 72 s each on one H200.", "HSE06 relaxations and searches for lower states under strain of the perfect supercell, in the DFT code (168 atoms): 38 s on one H100.", "HSE06 relaxations and searches for lower states under strain, in the DFT code, 3 runs (168 atoms): 255 to 359 s each on one H100.", "DD-r²SCAN relaxation and search for lower states of the perfect supercell, in the DFT code (168 atoms): 33 s on one H100.", "DD-r²SCAN relaxation and search for lower states, in the DFT code, 3 runs (168 atoms): 58 to 80 s each on one H100.", "r²SCAN relaxation and search for lower states of the perfect supercell, in the DFT code (168 atoms): 95 s on 8 vCPUs (AMD EPYC).", "r²SCAN relaxation and search for lower states, in the DFT code, 3 runs (168 atoms): 267 to 1,341 s each on 8 vCPUs (AMD EPYC, Intel Xeon)."]}